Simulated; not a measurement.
{"property": "migration barrier, by several methods", "host": "GaAs", "host_structure": "zinc-blende", "defect": "interstitial Mo", "charge": 2, "unpaired_electrons": 2, "definition": "The highest point of the lowest path that was found on which the guest can travel without end in at least one direction, counted from the defect's lowest form (a form is a relaxed local minimum), at a fixed charge and spin. As for diffusion in equilibrium, the path needn't pass through that form, though a guest that starts there has to get out of it first. The guest may take a host atom's site while that atom stays beside it (within 3.3 Å for the lowest form, unless the path has a lower one, and about 4.7 Å on the way, or 0.3 Å more in the larger cell). It leaves out the energy to form the defect, and any trapping at others. That path is r²SCAN's, for travel in all three dimensions. A rough first look in r²SCAN tried the charges +2, +1 and 0. This one was taken as the lowest of those over part of the gap. It needn't be the stable one at a given Fermi level.", "in_every_method": "The structures are r²SCAN's, in fixed supercells on the host's r²SCAN lattice, and the other methods' values are at those. A method shares the doubts of those that it builds on. There is no zero-point, thermal or spin–orbit term, and the two functionals have no added dispersion term. The number of unpaired electrons is held. A charged cell has a uniform background, and no correction, which would nearly cancel in a barrier.", "check_against_measurements": "The measured barriers were of guests and vacancies, mostly in silicon, all under 2.1 eV, and none of a halogen. RPA+ and CCSD(T) came no nearer than r²SCAN. The search can miss a lower form or path, which no later method would mend, and a measured barrier can include trapping or be along a harder direction.", "methods": [{"method": "r²SCAN", "program": "dft", "how": "Plane-wave PAW DFT, on the host's r²SCAN lattice, with the supercell fixed and all atoms free. Forms were relaxed from many starts and joined by climbing-image elastic bands, in r²SCAN at 420 eV, in 64 sites with 2×2×2 k-points. The search then went on from its low forms and hops in 216 sites with one mean-value k-point. In all it took 224 relaxations and 114 bands in r²SCAN. r²SCAN's barrier is from single points on the deciding structures, at 520 eV with 2×2×2 k-points. Those runs were made earlier, and aren't among the times below.", "known_error": "It missed 20 measured barriers in covalent semiconductors by 0.11 eV on average (at worst 0.75 too low).", "doubts": ["Some of these results are doubtful; see the notes after them."], "barrier_eV": 1.45, "notes_on_the_results": {"doubts": ["If the spin changes on the way, to 4 unpaired electrons, the barrier in r²SCAN could be as low as 1.17 eV. The crossing between the spins wasn't calculated.", "If the spin changes on the way, to 4 unpaired electrons, the barrier in HSE06 could be as low as 1.20 eV. The crossing between the spins wasn't calculated. That was in the earlier runs, in which HSE06 also relaxed the structures."]}}, {"method": "HSE06", "program": "dft", "how": "r²SCAN's value, plus the change from r²SCAN to HSE06 in self-consistent single points, in 64 sites at 520 eV with 2×2×2 k-points.", "known_error": "It missed 20 measured barriers in covalent semiconductors by 0.14 eV on average (at worst 0.76 too low).", "barrier_eV": 1.53}, {"method": "RPA+ on r²SCAN's orbitals", "program": "dft", "how": "r²SCAN's value, plus the change from r²SCAN to exact exchange with random-phase correlation and a local short-range correction, evaluated once on r²SCAN's orbitals. That is for the whole cell of 64 sites at 500 eV, without the cores' correlation, at the one k-point (½, ½, 0).", "known_error": "It missed 19 measured barriers in covalent semiconductors by 0.11 eV on average (at worst 0.78 too low). Another k-point moved its change by up to 0.24 eV in a test with a small gap, and by 0.03 or less in four others.", "barrier_eV": 1.74, "each_run_with_its_scf": ["48.2 minutes on 60 vCPUs, with 34 GiB", "52.5 minutes on 60 vCPUs, with 34 GiB"]}, {"method": "RPA+ on HSE06's orbitals", "program": "dft", "how": "HSE06's value, plus the change from HSE06 to exact exchange with random-phase correlation and a local short-range correction, evaluated once on HSE06's orbitals. That is for the whole cell of 64 sites at 500 eV, without the cores' correlation, at the one k-point (½, ½, 0).", "known_error": "It missed 20 measured barriers in covalent semiconductors by 0.11 eV on average (at worst 0.77 too low). Other k-points moved its change by up to 0.05 eV in five hops in Si and Ge.", "barrier_eV": 1.69, "each_run_with_its_scf": ["72.2 minutes on 60 vCPUs, with 48 GiB", "75.0 minutes on 60 vCPUs, with 48 GiB"]}, {"method": "CCSD(T) embedded in RPA+", "program": "dft", "how": "The value in RPA+ on HSE06's orbitals, plus the change when coupled cluster with singles, doubles and perturbative triples replaces it for a region around the defect, in the same cell and at the same k-point. It keeps about 8 to 11 virtual natural orbitals for each occupied one, with an MP2 correction for more. The rest of the crystal stays in RPA+.", "known_error": "It missed 20 measured barriers in covalent semiconductors by 0.11 eV on average (at worst 0.73 too low). A larger region or more virtual orbitals moved it by up to 0.03 eV in five simple closed-shell hops.", "why_null": "It wasn't run, since a region of whole shells, with all the nearest neighbours of the atoms that change, would have over about 33 occupied orbitals, the limit that was set for these machines' memory.", "barrier_eV": null}], "structures": {"about": "r²SCAN's places in the smaller cell, in Å, of the atoms near the change, at the minimum and then at the saddle, where like atoms are paired by nearness. The saddle needn't lie beside the minimum, so the arrows needn't show a single hop, and an atom's periodic image may be nearer to the guest than the place that is shown.", "unit_cell_ang": [[5.667, 0.0, 0.0], [0.0, 5.667, 0.0], [0.0, 0.0, 5.667]], "supercell_ang": [[0.0, -11.334, 0.0], [-11.334, 0.0, 0.0], [0.0, 0.0, -11.334]], "atoms": ["Mo 0.00 0.00 0.00 → -0.68 -0.48 0.67", "As -2.78 -0.01 0.00 → -3.00 -0.10 -0.13", "As 0.00 -0.01 2.78 → 0.13 -0.09 3.00", "Ga -1.51 1.59 1.50 → -1.47 1.76 1.48", "As 0.00 -2.78 0.00 → -0.01 -2.87 0.00", "Ga 1.48 1.49 -1.48 → 1.39 1.39 -1.39", "Ga 1.59 -1.52 1.51 → 1.69 -1.49 1.50", "Ga -1.52 -1.52 -1.59 → -1.50 -1.50 -1.69", "As -0.02 -0.02 -2.87 → 0.00 0.01 -2.89", "As 2.87 -0.02 0.01 → 2.89 0.01 0.00", "As -0.01 2.89 0.01 → 0.03 2.93 -0.03"]}, "run_times": ["r²SCAN single point, in the DFT code, 2 runs (65 atoms): 87 s each on 16 vCPUs (AMD EPYC).", "HSE06 single point, in the DFT code, 2 runs (65 atoms): 637 to 908 s each on 16 vCPUs (AMD EPYC).", "RPA+ single point on r²SCAN's orbitals, in the DFT code, 2 runs (65 atoms): 2,895 to 3,155 s each on 60 vCPUs (Intel Xeon).", "RPA+ single point on HSE06's orbitals, in the DFT code, 2 runs (65 atoms): 4,332 to 4,502 s each on 60 vCPUs (Intel Xeon)."]}